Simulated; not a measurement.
{"property": "wetting of a surface by a metal: the energies of its first pseudomorphic layers", "metal": "Cu", "substrate": "Ru(0001)", "series": ["Whole layers on Ru(0001), by the metal", "Whole layers of Cu, by the substrate"], "slab": "The slab was cut from the bulk crystal, and its lowest 2 atoms are held. Its cell has 8 atoms.", "method": "Plane-wave PAW DFT, with a dipole correction, a 18×18 k-mesh and 0.15 eV of Gaussian smearing, from which the energies are extrapolated to none. r²SCAN+rVV10 (cutoff 450 eV) chose the structures. PBEsol (420 eV), rev-vdW-DF2 (420 eV) and RPBE (420 eV) relaxed those again wherever they give a value, with no wider search. Each of these has its own lattice constant, with r²SCAN+rVV10's c/a. In the DFT code each final energy had a search for lower electronic states with collinear spins, which doesn't try every magnetic order. There is no spin–orbit, zero-point or thermal term, and no vibrations were calculated. The free atom is in each method's lowest state, which needn't be the real atom's.", "search": "Each layer has one atom in the face's smallest cell. It was relaxed from each deep hollow of the best stack so far. Each method then relaxed the best again from a shifted start with no symmetry, while the other places may be saddles. The buried layer began as the first, with its atom and the substrate's top one swapped. The face's smallest cell allows nothing with a longer period, such as a slightly denser or looser layer, a dislocation, a ripple, or an alloy or antiferromagnetic order within a layer, any of which could lie lower. The clean face is unreconstructed too, which favours wetting where the real one reconstructs.", "definitions": "A layer's energy is the best stack's with it less the best without it, for each atom, over the unstrained bulk metal. If the first is negative, a whole layer is lower than large islands on this bare surface, so the metal wets it in equilibrium. If it's positive, this pseudomorphic layer alone doesn't wet.", "known_errors": "This method missed our own mark against measurements. In r²SCAN+rVV10 the first layer's sign gave the observed growth in 29 of 35 pairs, and wrongly said 'wets' in 1 and 'does not wet' in 5, while guessing that metals alone are wetted gets 29. Most of the latter misses are cobalt's. Real growth needn't be in equilibrium, and no nitride or carbide was among those pairs. On twelve of their own faces, metals' layers, which should be zero, were within 0.04 eV of it (about 1% of their cohesive energies). The smallest cell can hold a layer that isn't stable. Growing a stack layer by layer can miss a lower one. ", "layers'_energies_over_the_bulk_metal_eV": {"layer 1": {"r²SCAN+rVV10": -0.2, "PBEsol": -0.22, "rev-vdW-DF2": -0.26, "RPBE": -0.24}, "layer 2": {"r²SCAN+rVV10": 0.05, "PBEsol": 0.05, "rev-vdW-DF2": 0.02, "RPBE": 0.01}, "layer 3": {"r²SCAN+rVV10": 0.08, "PBEsol": 0.07, "rev-vdW-DF2": 0.06, "RPBE": 0.04}}, "agreement_on_the_sign": {"layer 1": "all 4 methods agree", "layer 2": "too close to tell, as a value is within 0.04 eV of zero", "layer 3": "too close to tell, as a value is within 0.04 eV of zero"}, "first_layer's_change_of_the_surface_energy_J_per_m2": {"r²SCAN+rVV10": -0.51, "PBEsol": -0.56, "rev-vdW-DF2": -0.65, "RPBE": -0.6}, "first_layer's_binding_against_free_atoms_eV": {"r²SCAN+rVV10": 4.34, "PBEsol": 4.3, "rev-vdW-DF2": 3.86, "RPBE": 3.28}, "first_layer_buried_under_the_substrate's_top_layer_over_lying_on_it_eV": {"r²SCAN+rVV10": 0.89, "PBEsol": 0.96, "rev-vdW-DF2": 0.97, "RPBE": 0.92}, "free_atom's_unpaired_electrons": {"r²SCAN+rVV10": 1.0, "PBEsol": 1.0, "rev-vdW-DF2": 1.0, "RPBE": 1.0}, "bulk_metal_cohesive_energy_eV": {"r²SCAN+rVV10": 4.14, "PBEsol": 4.08, "rev-vdW-DF2": 3.6, "RPBE": 3.04}, "in_r²SCAN+rVV10": {"surface_cell_ang": [[2.697, 0.0], [1.348, 2.335]], "bulk_metal": "fcc, with a = 3.561 Å", "principal_strains_of_the_layers_percent": {"against its own fcc (111)": [7.1, 7.1]}, "clean_slab": {"work_function_eV": 5.11}, "with 1 layer": {"neighbours_beneath_from_the_first_layer_up": ["3 Ru at 2.60 Å, and straight above Ru at a depth of 4.14 Å"], "top_layer's_other_places_over_this_one_eV": {"3 Ru at 2.62 Å": 0.03}, "bader_charges_from_the_first_layer_up_e": [0.0], "Hirshfeld_moments_from_the_first_layer_up_muB": [0.0], "top_layer's_d_band_centre_within_-10_to_8_eV_of_the_Fermi_level_eV": -2.41, "work_function_eV": 4.64, "atoms_ang": ["Ru 0.000 0.000 2.000", "Ru 2.697 1.557 4.127", "Ru 0.000 0.000 6.245", "Ru 2.697 1.557 8.385", "Ru 0.000 0.000 10.506", "Ru 2.697 1.557 12.645", "Ru 0.000 0.000 14.781", "Ru 2.697 1.557 16.840", "Cu 4.045 2.335 18.921"]}, "with 2 layers": {"neighbours_beneath_from_the_first_layer_up": ["3 Ru at 2.63 Å, and straight above Ru at a depth of 4.19 Å", "2 Cu at 2.46 Å and 1 Cu at 2.47 Å"], "top_layer's_other_places_over_this_one_eV": {"3 Cu at 2.47 Å, and straight above Ru at a depth of 4.04 Å": 0.02}, "bader_charges_from_the_first_layer_up_e": [0.06, -0.03], "Hirshfeld_moments_from_the_first_layer_up_muB": [0.0, 0.0], "top_layer's_d_band_centre_within_-10_to_8_eV_of_the_Fermi_level_eV": -2.41, "work_function_eV": 4.5, "atoms_ang": ["Ru 0.000 0.000 2.000", "Ru 2.697 1.557 4.127", "Ru 0.000 -0.001 6.244", "Ru 2.697 1.555 8.380", "Ru 0.000 -0.002 10.503", "Ru 2.697 1.554 12.643", "Ru 0.000 -0.004 14.770", "Ru 2.697 1.552 16.837", "Cu 4.045 2.330 18.956", "Cu 5.393 3.108 20.867"]}, "with 3 layers": {"neighbours_beneath_from_the_first_layer_up": ["3 Ru at 2.63 Å, and straight above Ru at a depth of 4.19 Å", "3 Cu at 2.49 Å", "3 Cu at 2.47 Å, and straight above Ru at a depth of 5.98 Å"], "top_layer's_other_places_over_this_one_eV": {"3 Cu at 2.47 Å, and straight above Cu at a depth of 3.87 Å": 0.02}, "bader_charges_from_the_first_layer_up_e": [0.03, 0.02, -0.03], "Hirshfeld_moments_from_the_first_layer_up_muB": [0.0, 0.0, 0.0], "top_layer's_d_band_centre_within_-10_to_8_eV_of_the_Fermi_level_eV": -2.38, "work_function_eV": 4.59, "atoms_ang": ["Ru 0.000 0.000 2.000", "Ru 2.697 1.557 4.127", "Ru 0.000 0.003 6.244", "Ru 2.697 1.563 8.382", "Ru 0.000 0.009 10.505", "Ru 2.697 1.568 12.643", "Ru 0.000 0.013 14.772", "Ru 2.697 1.570 16.841", "Cu 4.045 2.350 18.957", "Cu 5.393 3.129 20.905", "Cu 6.742 3.908 22.817"]}, "with the buried layer": {"top_atoms_ang": ["Ru 2.697 1.554 12.640", "Ru 0.000 -0.003 14.709", "Cu 2.697 1.555 16.836", "Ru 5.393 3.112 18.922"]}}, "run_times": ["r²SCAN+rVV10 relaxation of a bulk metal in the DFT code, 2 runs (1 to 2 atoms): 8 to 12 s each on 8 vCPUs (AMD EPYC).", "r²SCAN+rVV10 relaxation of a clean slab (8 atoms): 75 s on 16 vCPUs (AMD EPYC).", "r²SCAN+rVV10 relaxation of whole layers, with the search for lower states, in the DFT code, 8 runs (9 to 11 atoms): 108 to 528 s each on 8 vCPUs (AMD EPYC).", "r²SCAN+rVV10 relaxation of whole layers from a shifted start, with no symmetry, in the DFT code, 4 runs (9 to 11 atoms): 37 to 87 s each on 8 vCPUs (AMD EPYC).", "PBEsol relaxation of a bulk metal in the DFT code, 2 runs (1 to 2 atoms): 7 to 8 s each on 8 vCPUs (AMD EPYC).", "PBEsol relaxation of a clean slab (8 atoms): 5 s on 16 vCPUs (AMD EPYC).", "PBEsol relaxation of whole layers, with the search for lower states, in the DFT code, 4 runs (9 to 11 atoms): 66 to 105 s each on 8 vCPUs (AMD EPYC).", "PBEsol relaxation of whole layers from a shifted start, with no symmetry, in the DFT code, 4 runs (9 to 11 atoms): 26 to 48 s each on 8 vCPUs (AMD EPYC).", "rev-vdW-DF2 relaxation of a bulk metal in the DFT code, 2 runs (1 to 2 atoms): 8 to 9 s each on 8 vCPUs (AMD EPYC).", "rev-vdW-DF2 relaxation of a clean slab (8 atoms): 6 s on 16 vCPUs (AMD EPYC).", "rev-vdW-DF2 relaxation of whole layers, with the search for lower states, in the DFT code, 4 runs (9 to 11 atoms): 68 to 127 s each on 8 vCPUs (AMD EPYC).", "rev-vdW-DF2 relaxation of whole layers from a shifted start, with no symmetry, in the DFT code, 4 runs (9 to 11 atoms): 32 to 52 s each on 8 vCPUs (AMD EPYC).", "RPBE relaxation of a bulk metal in the DFT code, 2 runs (1 to 2 atoms): 6 to 8 s each on 8 vCPUs (AMD EPYC).", "RPBE relaxation of a clean slab (8 atoms): 5 s on 16 vCPUs (AMD EPYC).", "RPBE relaxation of whole layers, with the search for lower states, in the DFT code, 4 runs (9 to 11 atoms): 55 to 128 s each on 8 vCPUs (AMD EPYC).", "RPBE relaxation of whole layers from a shifted start, with no symmetry, in the DFT code, 4 runs (9 to 11 atoms): 28 to 96 s each on 8 vCPUs (AMD EPYC).", "r²SCAN+rVV10 single point of a clean slab, with the search for lower states, in the DFT code (8 atoms): 68 s on 16 vCPUs (AMD EPYC).", "r²SCAN+rVV10 states of a free atom in the DFT code (1 atoms): 31 s on 8 vCPUs (AMD EPYC).", "PBEsol single point of a clean slab, with the search for lower states, in the DFT code (8 atoms): 31 s on 16 vCPUs (AMD EPYC).", "PBEsol states of a free atom in the DFT code (1 atoms): 11 s on 8 vCPUs (AMD EPYC).", "rev-vdW-DF2 single point of a clean slab, with the search for lower states, in the DFT code (8 atoms): 32 s on 16 vCPUs (AMD EPYC).", "rev-vdW-DF2 states of a free atom in the DFT code (1 atoms): 23 s on 8 vCPUs (AMD EPYC).", "RPBE single point of a clean slab, with the search for lower states, in the DFT code (8 atoms): 35 s on 16 vCPUs (AMD EPYC).", "RPBE states of a free atom in the DFT code (1 atoms): 11 s on 8 vCPUs (AMD EPYC)."]}